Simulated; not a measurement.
{"material": "P4/nmm LaOBr(001) on Ia-3 Lu₂O₃(110)", "family": "junctions of semiconductors and insulators", "design": {"substrate": "Lu2O3", "film": "LaOBr", "fit": 1}, "method": "One abrupt interface between two stoichiometric slabs in vacuum, at 0 K, with the film strained to the substrate. Indices are on the axes of each space group's standard setting. Each crystal was relaxed beforehand in r²SCAN+rVV10 in VASP. The learned potential PET-MAD ranked its faces and endings, and with D3 chose the arrangement, and but for magnetic metals and some other magnets set the film's thinning and inner displacements and each slab's far face, which DFT holds as they are. r²SCAN+rVV10 in our DFT code (PAW, 480 eV, dipole correction) relaxed up to 6 Å on each side of the interface, and the same atoms of each slab alone, for up to three pairs of endings. The values are those of the pair with the highest work of separation less the cost of its two cuts, which is the potential's less what the bare slabs gain in DFT. Band edges are those of the unstrained bulk crystals in HSE06, plus any spin–orbit shift from r²SCAN in VASP, lined up by the atoms' potentials in each slab's middle, and followed to the interface along any field there.", "check_against_measurements": {"summary": "The valence offsets were compared with published measurements on 103 pairs, whatever face was measured, and the conduction offsets on 40, many of them derived from measured gaps. They were 0.91 and 0.93 eV off (root mean square). Half of the valence offsets were within 0.38 eV, but 19 missed by over 1 eV, and the worst by 3.9 eV. Sorted afterwards, those with a face that is said to be made neutral by a partly filled plane, or with a warning of a field, did no better than predicting no change, and those with a gap of over 6 eV were about 1.2 eV off. The work and the dipole are unchecked. About a fifth of the library was added after this comparison: most of its magnets, ordered alloys and semimetals, every crystal of over 24 atoms, and those with Pr, Nd or a noble gas.", "properties": {"valence offset": {"bar": "missed, with a mean error in a change of 0.92 eV, against a bar of 0.35 and 1.76 for predicting no change", "least_change_taken_as_resolved": "0.95 eV"}, "conduction offset": {"bar": "missed, with a mean error in a change of 0.70 eV, against a bar of 0.35 and 1.42 for predicting no change", "least_change_taken_as_resolved": "0.95 eV"}}}, "warnings": ["The 4f electrons of Lu are held in the core, as for a trivalent atom, by pslibrary's PAW files with an added f projector that was set by agreement with VASP.", "Only those faces of Lu₂O₃ that have small cells were tried, so it may have one of lower energy.", "Nothing tests how far the two crystals would react in time, or whether this interface could be grown. Other faces, endings or oxygen contents can give very different values."], "caution": "Some of these results are doubtful; see the notes after them.", "substrate": {"formula": "Lu2O3", "space_group": "Ia-3", "face": "(110)", "cells_in_the_ending": 1, "outer_planes_before_relaxing": "Lu₃O₃, LuO₃ at 0.4 Å, LuO₃ at 1.8 Å, Lu₃O₂ at 2.2 Å", "on_the_relaxed_bare_face": "each element's outermost atom lies at a depth of 0.0 Å for O and 0.1 Å for Lu", "hse06_gap_eV": 5.72, "r2scan_rvv10_gap_without_spin_orbit_coupling_eV": 4.64, "spin_orbit_coupling_included": true, "bare_ionisation_energy_eV": 6.0, "bare_electron_affinity_eV": 0.29}, "film": {"formula": "LaOBr", "space_group": "P4/nmm", "face": "(001)", "cells_in_the_ending": 1, "outer_planes_before_relaxing": "Br, La at 1.5 Å, O₂ at 2.7 Å", "on_the_relaxed_bare_face": "each element's outermost atom lies at a depth of 0.0 Å for Br, 1.6 Å for La and 2.9 Å for O", "note": "The lattice lengths are the unstrained crystal's, and the bare levels the strained film's.", "hse06_gap_eV": 5.02, "r2scan_rvv10_gap_without_spin_orbit_coupling_eV": 4.18, "spin_orbit_coupling_included": true, "bare_ionisation_energy_eV": 7.62, "bare_electron_affinity_eV": 2.6}, "fit": "9 cells of LaOBr(001) on 2 of Lu₂O₃(110), with [120] along [1-1-1], in 148.3 Å² and 362 atoms; the film is strained by +0.9% and −4.9% in the plane and +3.8% along its normal", "values": {"valence_offset_eV": -1.71, "conduction_offset_eV": -2.4, "work_of_separation_J_per_m2": 0.32, "shortest_distance_across_A": 3.1, "interface_dipole_eV": -0.1, "alignment": "staggered (type II), with the lower conduction edge in LaOBr and the higher valence edge in Lu₂O₃"}, "standard_errors": {"valence_offset_eV": 0.12, "conduction_offset_eV": 0.12, "interface_dipole_eV": 0.02, "shortest_distance_across_A": 0.02}, "definitions": {"valence_offset_eV": "The film's valence edge less the substrate's.", "conduction_offset_eV": "The film's conduction edge less the substrate's.", "work_of_separation_J_per_m2": "The energy to part the interface into two relaxed slabs, with the film still strained.", "shortest_distance_across_A": "The shortest distance between an atom of the substrate and one of the film.", "interface_dipole_eV": "How far joining raises the film's levels against the substrate's, from where a common vacuum level puts them.", "standard_errors": "Rough allowances for tied endings, a field in a slab, charge in r²SCAN's bands or a semimetal's gap on the k-mesh. They aren't statistical, and leave out the method's own error."}, "search": ["the learned potential PET-MAD, with D3's dispersion, relaxed 32 placings of 2 pairs of endings, and has a work of separation of 0.51 J/m² for this one", "Lu₂O₃ ends, before relaxing and in one cell of its face, in Lu₃O₃, LuO₃ at 0.4 Å, LuO₃ at 1.8 Å, Lu₃O₂ at 2.2 Å", "LaOBr ends, before relaxing and in one cell of its face, in Br, La at 1.5 Å, O₂ at 2.7 Å"], "other_endings": ["in the same DFT with Lu₂O₃ ending in LuO₃, Lu₃O₂ at 0.4 Å, O at 0.6 Å, Lu₃O₃ at 2.0 Å, which ranks 0.00 J/m² behind: valence offset −1.48 eV, conduction offset −2.17 eV, dipole −0.07 eV and work of separation 0.32 J/m², with a bare ionisation energy of 6.21 eV for Lu₂O₃ and Br–Lu nearest across (its joined cell's furthest atom, of O, moved 0.33 Å)", "another pair of endings ties with the first, in this ranking or in the potential's alone, so its values could have come first"], "bonding": "shortest distance across 3.10 Å (Br–O, the film's atom first); contacts within 1.17 times their covalent radii and 0.7 Å of both atoms' shortest: Br–Lu 6.1 per nm² at 3.11–3.51 Å", "structure": {"cell_A": [[8.868, 0.0, 0.0], [2.956, 16.721, 0.0], [0.0, 0.0, 53.76]], "symbols": "O Lu O O Lu Lu O O Lu O Lu O O O Lu Lu O O O Lu O Lu O O Lu Lu O O Lu O Lu O O O Lu Lu O O O Lu O Lu O O Lu Lu O O Lu O Lu O O O Lu Lu O O O Lu O Lu O O Lu Lu O O Lu O Lu O O O Lu Lu O O O Lu O Lu O O Lu Lu O O Lu O Lu O O O Lu Lu O O O Lu O Lu O O Lu Lu O O Lu O Lu O O O Lu Lu O O O Lu O Lu O O Lu Lu O O Lu O Lu O O O Lu Lu O O O Lu O Lu O O Lu Lu O O Lu O Lu O O O Lu Lu O O O Lu O Lu O O Lu Lu O O Lu O Lu O O O Lu Lu O O O Lu O Lu O O Lu Lu O O Lu O Lu O O O Lu Lu O O O Lu Br La O O La Br Br La O O La Br Br La O O La Br Br La O O La Br Br La O O La Br Br La O O La Br Br La O O La Br Br La O O La Br Br La O O La Br Br La O O La Br Br La O O La Br Br La O O La Br Br La O O La Br Br La O O La Br Br La O O La Br Br La O O La Br Br La O O La Br Br La O O La Br Br La O O La Br Br La O O La Br Br La O O La Br Br La O O La Br Br La O O La Br Br La O O La Br Br La O O La Br Br La O O La Br Br La O O La Br", "substrate_atoms": 200, "positions_from_the_learned_potential_A": [[0.83, 4.13, 6.66], [4.18, 0.21, 6.89], [3.72, 2.29, 6.75], [6.44, 5.72, 6.89], [1.49, 2.15, 7.07], [4.46, 6.32, 7.1], [2.37, 6.75, 6.9], [8.2, 1.87, 7.26], [7.67, 4.03, 7.25], [2.19, 0.01, 7.29], [1.67, 5.17, 8.34], [5.08, 7.59, 8.62], [5.08, 0.77, 8.67], [3.91, 5.05, 8.65], [4.25, 2.89, 8.75], [7.21, 7.02, 8.67], [6.37, 3.28, 8.91], [2.0, 3.0, 8.95], [8.43, 5.22, 8.9], [7.23, 1.23, 9.01], [8.15, 8.26, 10.27], [4.23, 6.41, 10.39], [1.97, 6.21, 10.34], [8.43, 2.23, 10.54], [7.4, 4.19, 10.61], [7.38, 16.72, 10.62], [6.36, 6.13, 10.68], [3.94, 2.16, 10.84], [1.69, 1.96, 10.84], [6.63, 0.07, 10.95], [7.59, 7.18, 12.2], [6.36, 3.13, 12.27], [3.93, 5.41, 12.28], [8.42, 5.08, 12.36], [1.67, 5.5, 12.44], [7.59, 1.32, 12.44], [1.98, 3.36, 12.51], [9.7, 7.59, 12.59], [0.83, 0.77, 12.6], [4.24, 3.27, 12.68], [3.79, 8.36, 13.93], [7.19, 4.32, 14.01], [6.62, 6.5, 14.01], [3.66, 1.77, 14.16], [4.43, 6.27, 14.25], [1.48, 2.09, 14.25], [8.16, 2.41, 14.33], [2.25, 6.04, 14.48], [1.67, 8.22, 14.49], [5.08, 4.18, 14.57], [7.59, 0.91, 15.82], [2.12, 3.41, 15.89], [8.04, 4.95, 15.9], [0.97, 0.82, 15.98], [7.19, 7.04, 16.06], [4.24, 2.86, 16.06], [9.32, 7.46, 16.13], [4.94, 7.13, 16.21], [5.46, 1.05, 16.22], [1.28, 5.36, 16.3], [5.21, 4.09, 17.55], [1.28, 2.23, 17.63], [7.9, 2.05, 17.63], [2.51, 6.41, 17.78], [4.43, -0.0, 17.87], [7.39, 4.18, 17.87], [3.4, 1.95, 17.95], [6.88, 6.31, 18.1], [4.63, 6.13, 18.11], [9.57, 4.27, 18.19], [4.66, 3.01, 19.45], [9.3, 7.29, 19.51], [1.0, 1.19, 19.51], [5.49, 0.89, 19.58], [7.6, 1.32, 19.69], [1.7, 5.49, 19.7], [4.94, 7.55, 19.75], [6.79, 3.44, 19.87], [3.81, 4.96, 19.84], [7.17, 7.46, 19.92], [0.93, 4.11, 21.19], [4.26, 0.11, 21.26], [3.68, 2.3, 21.22], [6.62, 5.96, 21.45], [1.51, 2.04, 21.55], [4.41, 6.31, 21.65], [2.25, 6.55, 21.59], [8.19, 1.8, 21.74], [7.63, 4.06, 21.85], [5.1, 16.67, 21.88], [1.75, 4.92, 23.05], [5.2, 7.69, 23.18], [5.17, 0.76, 23.07], [3.92, 4.9, 23.14], [4.28, 2.83, 23.22], [7.21, 6.99, 23.22], [6.44, 3.2, 23.33], [2.09, 2.8, 23.45], [8.6, 5.43, 23.37], [7.13, 1.16, 23.44], [6.74, 12.49, 6.66], [10.09, 8.57, 6.89], [9.63, 10.65, 6.75], [3.48, 14.08, 6.89], [7.4, 10.51, 7.07], [10.37, 14.68, 7.1], [8.29, 15.11, 6.9], [5.25, 10.23, 7.26], [4.71, 12.39, 7.25], [8.1, 8.37, 7.29], [7.58, 13.53, 8.34], [10.99, 15.95, 8.62], [2.12, 9.13, 8.67], [9.82, 13.41, 8.65], [10.17, 11.25, 8.75], [4.25, 15.38, 8.67], [3.41, 11.64, 8.91], [7.91, 11.36, 8.95], [5.47, 13.58, 8.9], [4.27, 9.59, 9.01], [5.19, 16.62, 10.27], [10.14, 14.77, 10.39], [7.88, 14.57, 10.34], [5.48, 10.59, 10.54], [4.45, 12.55, 10.61], [10.34, 8.36, 10.62], [3.4, 14.49, 10.68], [9.85, 10.52, 10.84], [7.6, 10.32, 10.84], [3.67, 8.43, 10.95], [4.63, 15.54, 12.2], [3.4, 11.49, 12.27], [9.84, 13.77, 12.28], [5.46, 13.44, 12.36], [7.59, 13.86, 12.44], [4.63, 9.68, 12.44], [7.9, 11.72, 12.51], [6.74, 15.96, 12.59], [6.74, 9.13, 12.6], [10.15, 11.63, 12.68], [9.7, 16.72, 13.93], [4.24, 12.68, 14.01], [3.66, 14.86, 14.01], [9.57, 10.13, 14.16], [10.35, 14.63, 14.25], [7.39, 10.45, 14.25], [5.21, 10.77, 14.33], [8.16, 14.4, 14.48], [7.59, 16.58, 14.49], [10.99, 12.55, 14.57], [4.63, 9.27, 15.82], [8.04, 11.77, 15.89], [5.08, 13.31, 15.9], [6.88, 9.18, 15.98], [4.24, 15.4, 16.06], [10.15, 11.22, 16.06], [6.36, 15.82, 16.13], [10.85, 15.49, 16.21], [2.51, 9.41, 16.22], [7.19, 13.72, 16.3], [2.25, 12.45, 17.55], [7.19, 10.59, 17.63], [4.94, 10.41, 17.63], [8.42, 14.77, 17.78], [10.35, 8.36, 17.87], [4.43, 12.54, 17.87], [9.32, 10.31, 17.95], [3.93, 14.68, 18.1], [10.54, 14.49, 18.11], [6.62, 12.63, 18.19], [10.54, 11.37, 19.48], [6.33, 15.66, 19.49], [6.89, 9.59, 19.54], [2.51, 9.25, 19.61], [4.62, 9.7, 19.7], [7.58, 13.84, 19.7], [10.84, 15.9, 19.75], [3.79, 11.82, 19.87], [9.68, 13.32, 19.83], [4.21, 15.79, 19.91], [6.72, 12.52, 21.22], [10.16, 8.46, 21.29], [9.53, 10.65, 21.25], [3.61, 14.33, 21.46], [7.34, 10.43, 21.6], [10.26, 14.64, 21.62], [8.09, 14.92, 21.58], [5.14, 10.2, 21.77], [4.55, 12.41, 21.9], [8.04, 8.34, 21.89], [7.52, 13.35, 23.06], [11.0, 15.96, 23.22], [2.13, 9.1, 23.13], [9.7, 13.2, 23.0], [10.05, 11.16, 23.27], [4.17, 15.39, 23.21], [3.31, 11.53, 23.37], [7.83, 11.27, 23.51], [5.45, 13.76, 23.48], [4.1, 9.52, 23.49], [2.63, 10.59, 47.1], [3.61, 7.8, 45.47], [1.81, 8.73, 44.24], [4.44, 9.65, 44.24], [2.62, 10.58, 43.0], [3.61, 7.79, 41.47], [2.63, 10.58, 39.33], [3.61, 7.79, 37.79], [1.8, 8.72, 36.56], [4.43, 9.65, 36.56], [2.62, 10.58, 35.33], [3.61, 7.79, 33.79], [2.63, 10.58, 31.65], [3.6, 7.8, 30.2], [1.8, 8.73, 28.93], [4.44, 9.66, 28.94], [2.63, 10.58, 27.72], [3.58, 7.84, 26.07], [4.27, 14.3, 47.1], [5.25, 11.52, 45.47], [3.45, 12.44, 44.24], [6.08, 13.37, 44.24], [4.27, 14.3, 43.0], [5.25, 11.51, 41.47], [4.27, 14.3, 39.33], [5.25, 11.51, 37.79], [3.45, 12.44, 36.56], [6.07, 13.37, 36.56], [4.27, 14.3, 35.33], [5.25, 11.51, 33.79], [4.27, 14.3, 31.65], [5.27, 11.51, 30.17], [3.47, 12.44, 28.9], [6.09, 13.35, 28.85], [4.28, 14.25, 27.67], [5.28, 11.3, 26.0], [7.88, 12.45, 47.1], [8.87, 9.66, 45.47], [7.06, 10.59, 44.24], [9.69, 11.51, 44.24], [7.88, 12.44, 43.0], [8.87, 9.65, 41.47], [7.88, 12.44, 39.33], [8.86, 9.65, 37.79], [7.06, 10.58, 36.56], [9.69, 11.51, 36.56], [7.88, 12.44, 35.33], [8.87, 9.65, 33.79], [7.88, 12.44, 31.65], [8.87, 9.66, 30.18], [7.07, 10.59, 28.9], [9.69, 11.51, 28.9], [7.89, 12.41, 27.65], [8.93, 9.57, 26.01], [2.96, 1.3, 47.1], [6.9, 15.23, 45.47], [5.09, 16.16, 44.24], [4.77, 0.37, 44.24], [2.95, 1.29, 43.0], [6.9, 15.22, 41.47], [2.95, 1.29, 39.33], [6.89, 15.23, 37.79], [5.09, 16.15, 36.56], [4.76, 0.36, 36.56], [2.95, 1.29, 35.33], [6.9, 15.22, 33.79], [2.95, 1.29, 31.65], [6.89, 15.22, 30.13], [5.09, 16.15, 28.85], [4.76, 0.35, 28.88], [2.94, 1.29, 27.69], [6.97, 15.2, 25.95], [9.52, 16.16, 47.1], [10.51, 13.37, 45.47], [8.7, 14.3, 44.24], [11.33, 15.23, 44.24], [9.52, 16.16, 43.0], [10.51, 13.37, 41.47], [9.52, 16.15, 39.33], [10.51, 13.37, 37.79], [8.7, 14.3, 36.56], [11.33, 15.23, 36.56], [9.52, 16.15, 35.33], [10.51, 13.37, 33.79], [9.52, 16.15, 31.65], [10.51, 13.37, 30.14], [8.7, 14.29, 28.88], [11.34, 15.22, 28.87], [9.52, 16.11, 27.68], [10.56, 13.33, 26.06], [4.6, 5.01, 47.1], [5.58, 2.23, 45.47], [3.78, 3.16, 44.24], [6.41, 4.08, 44.24], [4.59, 5.01, 43.0], [5.58, 2.22, 41.47], [4.6, 5.01, 39.33], [5.58, 2.22, 37.79], [3.77, 3.15, 36.56], [6.4, 4.08, 36.56], [4.6, 5.01, 35.33], [5.58, 2.22, 33.79], [4.6, 5.01, 31.65], [5.58, 2.22, 30.13], [3.77, 3.15, 28.88], [6.39, 4.08, 28.88], [4.57, 5.05, 27.71], [5.55, 2.17, 26.1], [8.21, 3.16, 47.1], [0.33, 0.37, 45.47], [7.39, 1.3, 44.24], [1.15, 2.22, 44.24], [8.21, 3.15, 43.0], [0.33, 0.36, 41.47], [8.21, 3.15, 39.33], [0.33, 0.36, 37.79], [7.39, 1.29, 36.56], [1.15, 2.22, 36.56], [8.21, 3.15, 35.33], [0.33, 0.36, 33.79], [8.21, 3.15, 31.65], [0.32, 0.36, 30.13], [7.39, 1.28, 28.85], [1.14, 2.22, 28.87], [8.19, 3.19, 27.69], [0.35, 0.43, 25.91], [6.24, 8.73, 47.1], [7.22, 5.94, 45.47], [5.42, 6.87, 44.24], [8.05, 7.8, 44.24], [6.24, 8.73, 43.0], [7.22, 5.93, 41.47], [6.24, 8.72, 39.33], [7.22, 5.94, 37.79], [5.42, 6.86, 36.56], [8.04, 7.79, 36.56], [6.24, 8.72, 35.33], [7.22, 5.93, 33.79], [6.24, 8.72, 31.65], [7.21, 5.94, 30.18], [5.4, 6.87, 28.93], [8.04, 7.8, 28.93], [6.23, 8.73, 27.73], [7.13, 6.04, 26.09], [9.85, 6.87, 47.1], [1.97, 4.08, 45.47], [9.03, 5.01, 44.24], [2.8, 5.94, 44.24], [9.85, 6.87, 43.0], [1.97, 4.08, 41.47], [9.85, 6.86, 39.33], [1.97, 4.08, 37.79], [9.03, 5.01, 36.56], [2.79, 5.94, 36.56], [9.85, 6.86, 35.33], [1.97, 4.08, 33.79], [9.85, 6.86, 31.65], [1.96, 4.08, 30.15], [9.01, 5.01, 28.91], [2.78, 5.95, 28.93], [9.84, 6.89, 27.73], [1.91, 4.25, 26.12]], "relaxed_positions_A": [[0.83, 4.13, 6.66], [4.18, 0.21, 6.89], [3.72, 2.29, 6.75], [6.44, 5.72, 6.89], [1.49, 2.15, 7.07], [4.46, 6.32, 7.1], [2.37, 6.75, 6.9], [8.2, 1.87, 7.26], [7.67, 4.03, 7.25], [2.19, 0.01, 7.29], [1.67, 5.17, 8.34], [5.08, 7.59, 8.62], [5.08, 0.77, 8.67], [3.91, 5.05, 8.65], [4.25, 2.89, 8.75], [7.21, 7.02, 8.67], [6.37, 3.28, 8.91], [2.0, 3.0, 8.95], [8.43, 5.22, 8.9], [7.23, 1.23, 9.01], [8.15, 8.26, 10.27], [4.23, 6.41, 10.39], [1.97, 6.21, 10.34], [8.43, 2.23, 10.54], [7.4, 4.19, 10.61], [7.38, 16.72, 10.62], [6.36, 6.13, 10.68], [3.94, 2.16, 10.84], [1.69, 1.96, 10.84], [6.63, 0.07, 10.95], [7.59, 7.18, 12.2], [6.36, 3.13, 12.27], [3.93, 5.41, 12.28], [8.42, 5.08, 12.36], [1.67, 5.5, 12.44], [7.59, 1.32, 12.44], [1.98, 3.36, 12.51], [9.7, 7.59, 12.59], [0.83, 0.77, 12.6], [4.24, 3.27, 12.68], [3.79, 8.36, 13.93], [7.19, 4.32, 14.01], [6.62, 6.5, 14.01], [3.66, 1.77, 14.16], [4.43, 6.27, 14.25], [1.48, 2.09, 14.25], [8.16, 2.41, 14.33], [2.25, 6.04, 14.48], [1.67, 8.22, 14.49], [5.08, 4.18, 14.57], [7.59, 0.91, 15.82], [2.12, 3.41, 15.89], [8.04, 4.95, 15.9], [0.97, 0.82, 15.98], [7.19, 7.04, 16.06], [4.24, 2.86, 16.06], [9.32, 7.46, 16.13], [4.94, 7.13, 16.21], [5.46, 1.05, 16.22], [1.28, 5.36, 16.3], [5.21, 4.09, 17.55], [1.28, 2.23, 17.63], [7.9, 2.05, 17.63], [2.51, 6.41, 17.78], [4.43, 0.0, 17.87], [7.39, 4.18, 17.87], [3.4, 1.95, 17.95], [6.88, 6.31, 18.1], [4.63, 6.13, 18.11], [9.57, 4.27, 18.19], [4.66, 3.01, 19.42], [9.3, 7.3, 19.51], [0.98, 1.19, 19.5], [5.48, 0.9, 19.58], [7.59, 1.32, 19.65], [1.71, 5.5, 19.66], [4.95, 7.55, 19.75], [6.78, 3.43, 19.84], [3.82, 4.96, 19.84], [7.17, 7.46, 19.88], [0.92, 4.11, 21.16], [4.25, 0.11, 21.21], [3.66, 2.28, 21.16], [6.62, 5.96, 21.41], [1.5, 2.04, 21.49], [4.41, 6.3, 21.58], [2.25, 6.56, 21.55], [8.19, 1.83, 21.69], [7.63, 4.05, 21.78], [5.09, 16.68, 21.83], [1.74, 4.93, 22.96], [5.2, 7.68, 23.15], [5.14, 0.78, 23.03], [3.9, 4.9, 23.07], [4.27, 2.84, 23.11], [7.2, 6.98, 23.13], [6.42, 3.19, 23.24], [2.1, 2.81, 23.39], [8.59, 5.42, 23.34], [7.1, 1.16, 23.33], [6.74, 12.49, 6.66], [10.09, 8.57, 6.89], [9.63, 10.65, 6.75], [3.48, 14.08, 6.89], [7.4, 10.51, 7.07], [10.37, 14.68, 7.1], [8.29, 15.11, 6.9], [5.25, 10.23, 7.26], [4.71, 12.39, 7.25], [8.1, 8.37, 7.29], [7.58, 13.53, 8.34], [10.99, 15.95, 8.62], [2.12, 9.13, 8.67], [9.82, 13.41, 8.65], [10.17, 11.25, 8.75], [4.25, 15.38, 8.67], [3.41, 11.64, 8.91], [7.91, 11.36, 8.95], [5.47, 13.58, 8.9], [4.27, 9.59, 9.01], [5.19, 16.62, 10.27], [10.14, 14.77, 10.39], [7.88, 14.57, 10.34], [5.48, 10.59, 10.54], [4.45, 12.55, 10.61], [10.34, 8.36, 10.62], [3.4, 14.49, 10.68], [9.85, 10.52, 10.84], [7.6, 10.32, 10.84], [3.67, 8.43, 10.95], [4.63, 15.54, 12.2], [3.4, 11.49, 12.27], [9.84, 13.77, 12.28], [5.46, 13.44, 12.36], [7.59, 13.86, 12.44], [4.63, 9.68, 12.44], [7.9, 11.72, 12.51], [6.74, 15.96, 12.59], [6.74, 9.13, 12.6], [10.15, 11.63, 12.68], [9.7, 16.72, 13.93], [4.24, 12.68, 14.01], [3.66, 14.86, 14.01], [9.57, 10.13, 14.16], [10.35, 14.63, 14.25], [7.39, 10.45, 14.25], [5.21, 10.77, 14.33], [8.16, 14.4, 14.48], [7.59, 16.58, 14.49], [10.99, 12.55, 14.57], [4.63, 9.27, 15.82], [8.04, 11.77, 15.89], [5.08, 13.31, 15.9], [6.88, 9.18, 15.98], [4.24, 15.4, 16.06], [10.15, 11.22, 16.06], [6.36, 15.82, 16.13], [10.85, 15.49, 16.21], [2.51, 9.41, 16.22], [7.19, 13.72, 16.3], [2.25, 12.45, 17.55], [7.19, 10.59, 17.63], [4.94, 10.41, 17.63], [8.42, 14.77, 17.78], [10.35, 8.36, 17.87], [4.43, 12.54, 17.87], [9.32, 10.31, 17.95], [3.93, 14.68, 18.1], [10.54, 14.49, 18.11], [6.62, 12.63, 18.19], [10.54, 11.37, 19.43], [6.34, 15.67, 19.49], [6.88, 9.58, 19.53], [2.5, 9.26, 19.6], [4.62, 9.69, 19.67], [7.59, 13.85, 19.66], [10.85, 15.9, 19.74], [3.79, 11.8, 19.86], [9.69, 13.32, 19.82], [4.21, 15.8, 19.88], [6.73, 12.51, 21.18], [10.15, 8.46, 21.24], [9.52, 10.64, 21.2], [3.62, 14.32, 21.42], [7.35, 10.42, 21.53], [10.27, 14.64, 21.56], [8.11, 14.93, 21.53], [5.16, 10.21, 21.72], [4.57, 12.4, 21.84], [8.03, 8.35, 21.85], [7.55, 13.34, 22.95], [11.02, 15.99, 23.14], [2.12, 9.12, 23.08], [9.71, 13.23, 22.98], [10.07, 11.19, 23.16], [4.18, 15.37, 23.12], [3.35, 11.52, 23.33], [7.88, 11.27, 23.44], [5.49, 13.77, 23.42], [4.09, 9.51, 23.39], [2.63, 10.61, 47.12], [3.61, 7.82, 45.5], [1.81, 8.75, 44.27], [4.44, 9.67, 44.27], [2.63, 10.6, 43.03], [3.61, 7.81, 41.49], [2.63, 10.6, 39.36], [3.61, 7.81, 37.81], [1.8, 8.74, 36.58], [4.43, 9.67, 36.59], [2.63, 10.6, 35.36], [3.61, 7.81, 33.81], [2.63, 10.6, 31.68], [3.61, 7.82, 30.17], [1.81, 8.75, 28.94], [4.44, 9.67, 28.94], [2.64, 10.59, 27.68], [3.59, 7.88, 26.08], [4.27, 14.32, 47.12], [5.26, 11.53, 45.5], [3.45, 12.46, 44.27], [6.08, 13.39, 44.27], [4.27, 14.32, 43.03], [5.26, 11.53, 41.49], [4.27, 14.31, 39.36], [5.25, 11.53, 37.81], [3.45, 12.46, 36.58], [6.08, 13.39, 36.59], [4.27, 14.32, 35.36], [5.26, 11.53, 33.81], [4.27, 14.31, 31.68], [5.27, 11.53, 30.14], [3.47, 12.46, 28.9], [6.08, 13.37, 28.86], [4.28, 14.27, 27.64], [5.29, 11.36, 26.04], [7.88, 12.46, 47.12], [8.87, 9.68, 45.5], [7.06, 10.61, 44.27], [9.69, 11.53, 44.27], [7.88, 12.46, 43.03], [8.87, 9.67, 41.49], [7.88, 12.46, 39.36], [8.87, 9.67, 37.81], [7.06, 10.6, 36.58], [9.69, 11.53, 36.59], [7.88, 12.46, 35.36], [8.87, 9.67, 33.81], [7.88, 12.46, 31.68], [8.87, 9.68, 30.15], [7.08, 10.61, 28.91], [9.69, 11.53, 28.9], [7.9, 12.42, 27.63], [8.92, 9.59, 26.06], [2.96, 1.32, 47.12], [6.9, 15.25, 45.5], [5.09, 16.18, 44.27], [4.77, 0.38, 44.27], [2.95, 1.31, 43.03], [6.9, 15.24, 41.49], [2.96, 1.31, 39.36], [6.9, 15.24, 37.81], [5.09, 16.17, 36.58], [4.76, 0.38, 36.59], [2.95, 1.31, 35.36], [6.9, 15.24, 33.81], [2.96, 1.31, 31.68], [6.9, 15.23, 30.1], [5.09, 16.16, 28.85], [4.76, 0.37, 28.89], [2.95, 1.31, 27.66], [6.94, 15.24, 26.01], [9.53, 16.18, 47.12], [10.51, 13.39, 45.5], [8.71, 14.32, 44.27], [11.34, 15.25, 44.27], [9.52, 16.18, 43.03], [10.51, 13.39, 41.49], [9.52, 16.17, 39.36], [10.51, 13.39, 37.81], [8.7, 14.32, 36.58], [11.33, 15.24, 36.59], [9.52, 16.17, 35.36], [10.51, 13.39, 33.81], [9.52, 16.17, 31.68], [10.51, 13.38, 30.11], [8.7, 14.31, 28.88], [11.34, 15.24, 28.87], [9.52, 16.14, 27.66], [10.55, 13.35, 26.08], [4.6, 5.03, 47.12], [5.58, 2.24, 45.5], [3.78, 3.17, 44.27], [6.41, 4.1, 44.27], [4.6, 5.03, 43.03], [5.58, 2.24, 41.49], [4.6, 5.03, 39.36], [5.58, 2.24, 37.81], [3.78, 3.17, 36.58], [6.4, 4.1, 36.59], [4.6, 5.03, 35.36], [5.58, 2.24, 33.81], [4.6, 5.03, 31.68], [5.58, 2.23, 30.11], [3.77, 3.17, 28.88], [6.4, 4.1, 28.88], [4.58, 5.06, 27.67], [5.56, 2.2, 26.1], [8.21, 3.18, 47.12], [0.33, 0.39, 45.5], [7.39, 1.32, 44.27], [1.15, 2.24, 44.27], [8.21, 3.17, 43.03], [0.33, 0.38, 41.49], [8.21, 3.17, 39.36], [0.33, 0.38, 37.81], [7.39, 1.31, 36.58], [1.15, 2.24, 36.59], [8.21, 3.17, 35.36], [0.33, 0.38, 33.81], [8.21, 3.17, 31.68], [0.33, 0.37, 30.11], [7.39, 1.3, 28.87], [1.14, 2.24, 28.88], [8.21, 3.2, 27.68], [0.33, 0.44, 25.96], [6.24, 8.75, 47.12], [7.23, 5.96, 45.5], [5.42, 6.89, 44.27], [8.05, 7.82, 44.27], [6.24, 8.74, 43.03], [7.23, 5.95, 41.49], [6.24, 8.74, 39.36], [7.22, 5.96, 37.81], [5.42, 6.88, 36.58], [8.05, 7.81, 36.59], [6.24, 8.74, 35.36], [7.23, 5.95, 33.81], [6.24, 8.74, 31.68], [7.22, 5.96, 30.15], [5.41, 6.88, 28.93], [8.04, 7.82, 28.94], [6.24, 8.75, 27.71], [7.14, 6.06, 26.1], [9.85, 6.89, 47.12], [1.97, 4.1, 45.5], [9.04, 5.03, 44.27], [2.8, 5.96, 44.27], [9.85, 6.89, 43.03], [1.97, 4.1, 41.49], [9.85, 6.88, 39.36], [1.97, 4.1, 37.81], [9.03, 5.03, 36.58], [2.79, 5.96, 36.59], [9.85, 6.88, 35.36], [1.97, 4.1, 33.81], [9.85, 6.88, 31.68], [1.97, 4.1, 30.13], [9.02, 5.03, 28.92], [2.79, 5.97, 28.93], [9.85, 6.91, 27.7], [1.93, 4.26, 26.13]], "largest_force_eV_per_A": 0.077}, "notes_on_the_results": {"known_limit": "Where our DFT code holds a lanthanide's 4f shell in the core, it uses pslibrary's PAW files with an added f projector. That projector was set by agreement with VASP, so a repeat in VASP isn't wholly independent. "}, "run_times": ["structure search with the learned potential PET-MAD and D3 (362 atoms): 537 s on 16 vCPUs (AMD EPYC).", "r²SCAN+rVV10 potentials and edges of a bulk crystal in our DFT code (40 atoms): 13 s on 16 vCPUs (AMD EPYC).", "HSE06 band edges of a bulk crystal in our DFT code (40 atoms): 102 s on 60 vCPUs (AMD EPYC).", "r²SCAN+rVV10 potentials and edges of a bulk crystal in our DFT code (6 atoms): 14 s on 16 vCPUs (Intel Xeon).", "HSE06 band edges of a bulk crystal in our DFT code (6 atoms): 6 s on 16 vCPUs (AMD EPYC).", "r²SCAN+rVV10 relaxation of a slab in our DFT code, 3 runs (362 atoms): 3,236 to 4,647 s each on 60 vCPUs (AMD EPYC, Intel Xeon).", "r²SCAN+rVV10 single point of a slab in our DFT code, 2 runs (362 atoms): 1,214 to 2,541 s each on 60 vCPUs (AMD EPYC, Intel Xeon).", "r²SCAN+rVV10 relaxation of a slab in our DFT code, 2 runs (200 atoms): 1,780 to 4,279 s each on 16 vCPUs (AMD EPYC, Intel Xeon).", "r²SCAN+rVV10 single point of a slab in our DFT code, 2 runs (200 atoms): 1,050 to 1,940 s each on 16 vCPUs (AMD EPYC, Intel Xeon).", "r²SCAN+rVV10 relaxation of a slab in our DFT code (162 atoms): 306 s on 16 vCPUs (Intel Xeon).", "r²SCAN+rVV10 single point of a slab in our DFT code (162 atoms): 304 s on 16 vCPUs (Intel Xeon)."]}